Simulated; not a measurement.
{"series": "Pairs of N on a site of O with a defect on a site of Al in θ-Al2O3, at the charge +1", "what_changes": "the partner", "about": "These values are gathered from the members' own records, and the series may have further members that aren't given here. A pair of members is compared in the methods that have both. The methods disagree on it if two put it in opposite orders, each by more than any stated margin, and it's otherwise too close to tell if one is within that margin. Signs are counted likewise. A percentage is null where the mean size is within the margin. Agreement between methods doesn't show that they're right.", "quantities": [{"quantity": "the relaxation volume with the Fermi level tied to the conduction band's edge, in Å³", "methods_and_checks": ["Plane-wave PAW DFT, from supercells' stresses, with each method on its own lattice. Against measurements, and as a share of their mean size, HSE06 missed the volumes of 12 dopants in Si, Ge, GaAs and diamond by 20% on average, the pressure shifts of 16 levels in Si, Ge, GaAs and InP by 19%, and the traceless dipoles of 6 defects in Si and diamond by 26%, with every clear sign right. Most of those levels' shifts are largely the band's own. No other host was checked, and so no oxide or nitride."], "members": [{"member": "Ga on a site of Al", "HSE06": 13.5, "DD-r²SCAN": 13.2, "r²SCAN": 13.2}, {"member": "Mg on a site of Al", "HSE06": 15.9, "DD-r²SCAN": 15.4, "r²SCAN": 15.4}, {"member": "Si on a site of Al", "HSE06": 7.7, "DD-r²SCAN": 7.7, "r²SCAN": 7.5}, {"member": "a vacancy of Al", "HSE06": 8.9, "DD-r²SCAN": 8.7, "r²SCAN": 8.4}], "agreement": {"margin": 0.7, "all methods": {"on_each_member's_sign": {"agree": 4, "disagree": 0}, "on_each_pair's_order": {"agree": 6, "disagree": 0}}, "DD-r²SCAN against HSE06": {"on_each_member's_sign": {"agree": 4, "disagree": 0}, "on_each_pair's_order": {"agree": 6, "disagree": 0}, "mean_difference": -0.25, "mean_absolute_difference_as_percent_of_the_mean_size": 2.2, "mean_absolute_difference_in_changes_between_members_as_percent_of_their_mean_size": 5.5}, "r²SCAN against HSE06": {"on_each_member's_sign": {"agree": 4, "disagree": 0}, "on_each_pair's_order": {"agree": 6, "disagree": 0}, "mean_difference": -0.375, "mean_absolute_difference_as_percent_of_the_mean_size": 3.3, "mean_absolute_difference_in_changes_between_members_as_percent_of_their_mean_size": 3.8}}}]}